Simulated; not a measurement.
{"material": "I-42d CuAlSe₂(101) on P4₂/mnm GeO₂(110)", "family": "junctions of semiconductors and insulators", "design": {"substrate": "GeO2", "film": "CuAlSe2", "fit": 1}, "method": "One abrupt interface between two stoichiometric slabs in vacuum, at 0 K, with the film strained to the substrate. Indices are on the axes of each space group's standard setting. Each crystal was relaxed beforehand in r²SCAN+rVV10 in VASP. The learned potential PET-MAD ranked its faces and endings, and with D3 chose the arrangement, and but for magnetic metals and some other magnets set the film's thinning and inner displacements and each slab's far face, which DFT holds as they are. r²SCAN+rVV10 in our DFT code (PAW, 480 eV, dipole correction) relaxed up to 6 Å on each side of the interface, and the same atoms of each slab alone, for up to three pairs of endings. The values are those of the pair with the highest work of separation less the cost of its two cuts, which is the potential's less what the bare slabs gain in DFT. Band edges are those of the unstrained bulk crystals in HSE06, plus any spin–orbit shift from r²SCAN in VASP, lined up by the atoms' potentials in each slab's middle, and followed to the interface along any field there.", "check_against_measurements": {"summary": "The valence offsets were compared with published measurements on 103 pairs, whatever face was measured, and the conduction offsets on 40, many of them derived from measured gaps. They were 0.91 and 0.93 eV off (root mean square). Half of the valence offsets were within 0.38 eV, but 19 missed by over 1 eV, and the worst by 3.9 eV. Sorted afterwards, those with a face that is said to be made neutral by a partly filled plane, or with a warning of a field, did no better than predicting no change, and those with a gap of over 6 eV were about 1.2 eV off. The work and the dipole are unchecked. About a fifth of the library was added after this comparison: most of its magnets, ordered alloys and semimetals, every crystal of over 24 atoms, and those with Pr, Nd or a noble gas.", "properties": {"valence offset": {"bar": "missed, with a mean error in a change of 0.92 eV, against a bar of 0.35 and 1.76 for predicting no change", "least_change_taken_as_resolved": "0.95 eV"}, "conduction offset": {"bar": "missed, with a mean error in a change of 0.70 eV, against a bar of 0.35 and 1.42 for predicting no change", "least_change_taken_as_resolved": "0.95 eV"}}}, "known_limit": "Our DFT code often warns that a k-mesh, which is shifted off Γ, lacks the crystal's symmetry. For 107 bulk crystals with that warning, the HSE06 gaps were within 0.1 eV of VASP's. Its effect on the slabs is untested.", "warnings": ["Nothing tests how far the two crystals would react in time, or whether this interface could be grown. Other faces, endings or oxygen contents can give very different values."], "caution": "Some of these results are doubtful; see the notes after them.", "substrate": {"formula": "GeO2", "space_group": "P4_2/mnm", "lattice_lengths_A": [4.4, 4.4, 2.875], "face": "(110)", "cells_in_the_ending": 1, "outer_planes_before_relaxing": "O, Ge₂O₂ at 1.2 Å, O at 2.4 Å", "on_the_relaxed_bare_face": "each element's outermost atom lies at a depth of 0.0 Å for O and 1.1 Å for Ge", "hse06_gap_eV": 3.75, "r2scan_rvv10_gap_without_spin_orbit_coupling_eV": 2.51, "spin_orbit_coupling_included": true, "bare_ionisation_energy_eV": 9.32, "bare_electron_affinity_eV": 5.57}, "film": {"formula": "CuAlSe2", "space_group": "I-42d", "lattice_lengths_A": [5.575, 5.575, 11.013], "face": "(101)", "cells_in_the_ending": 1, "outer_planes_before_relaxing": "Se, Al at 0.6 Å, Se at 1.2 Å, Al at 1.9 Å", "on_the_relaxed_bare_face": "each element's outermost atom lies at a depth of 0.0 Å for Se, 1.3 Å for Al and 2.9 Å for Cu", "note": "The lattice lengths are the unstrained crystal's, and the bare levels the strained film's.", "hse06_gap_eV": 2.31, "r2scan_rvv10_gap_without_spin_orbit_coupling_eV": 1.52, "spin_orbit_coupling_included": true, "bare_ionisation_energy_eV": 6.1, "bare_electron_affinity_eV": 3.79}, "fit": "1 cell of CuAlSe₂(101) on 2 of GeO₂(110), with [010] along [001], in 35.8 Å² and 112 atoms; the film is strained by +3.1% and +0.8% in the plane and −1.9% along its normal", "values": {"valence_offset_eV": 3.33, "conduction_offset_eV": 1.89, "work_of_separation_J_per_m2": 1.06, "shortest_distance_across_A": 1.89, "interface_dipole_eV": 0.11, "alignment": "staggered (type II), with the lower conduction edge in GeO₂ and the higher valence edge in CuAlSe₂"}, "standard_errors": {"valence_offset_eV": 0.2, "conduction_offset_eV": 0.2, "interface_dipole_eV": 0.2}, "definitions": {"valence_offset_eV": "The film's valence edge less the substrate's.", "conduction_offset_eV": "The film's conduction edge less the substrate's.", "work_of_separation_J_per_m2": "The energy to part the interface into two relaxed slabs, with the film still strained.", "shortest_distance_across_A": "The shortest distance between an atom of the substrate and one of the film.", "interface_dipole_eV": "How far joining raises the film's levels against the substrate's, from where a common vacuum level puts them.", "standard_errors": "Rough allowances for tied endings, a field in a slab, charge in r²SCAN's bands or a semimetal's gap on the k-mesh. They aren't statistical, and leave out the method's own error."}, "search": ["the learned potential PET-MAD, with D3's dispersion, relaxed 32 placings of 2 pairs of endings, and has a work of separation of 1.13 J/m² for this one", "GeO₂ ends, before relaxing and in one cell of its face, in O, Ge₂O₂ at 1.2 Å, O at 2.4 Å", "CuAlSe₂ ends, before relaxing and in one cell of its face, in Se, Al at 0.6 Å, Se at 1.2 Å, Al at 1.9 Å"], "other_endings": ["in the same DFT with CuAlSe₂ ending in Cu, Se at 0.6 Å, Cu at 1.2 Å, Se at 1.9 Å, which ranks 0.33 J/m² behind: valence offset +2.69 eV, conduction offset +1.25 eV, dipole −0.75 eV and work of separation 0.72 J/m², with a bare ionisation energy of 5.88 eV for CuAlSe₂ and Cu–O nearest across (its joined cell's furthest atom, of Cu, moved 0.62 Å; less sure, for a rearranged bare slab)"], "bonding": "shortest distance across 1.89 Å (Al–O, the film's atom first); contacts within 1.17 times their covalent radii and 0.7 Å of both atoms' shortest: Al–O 5.6 per nm² at 1.89–2.02 Å, Se–Ge 2.8 per nm² at 2.48 Å", "structure": {"cell_A": [[-5.751, 0.0, 0.0], [-2.875, -6.222, 0.0], [0.0, 0.0, 56.0]], "symbols": "O Ge Ge O O O O Ge Ge O O O O Ge Ge O O O O Ge Ge O O O O Ge Ge O O O O Ge Ge O O O O Ge Ge O O O O Ge Ge O O O O Ge Ge O O O O Ge Ge O O O O Ge Ge O O O O Ge Ge O O O Cu Se Cu Se Al Se Al Se Cu Se Cu Se Al Se Al Se Cu Se Cu Se Al Se Al Se Cu Se Cu Se Al Se Al Se Cu Se Cu Se Al Se Al Se", "substrate_atoms": 72, "positions_from_the_learned_potential_A": [[-5.75, -6.22, 6.73], [-5.75, -3.11, 8.11], [-1.44, -0.0, 7.8], [-4.31, -4.26, 7.83], [-4.31, -1.96, 7.82], [-2.87, -0.01, 9.17], [-5.75, -3.11, 9.91], [-2.88, -0.0, 11.04], [-4.31, -3.11, 11.15], [-4.31, -1.22, 11.1], [-4.31, -5.0, 11.09], [-5.75, -3.11, 12.31], [-2.88, 0.0, 13.0], [-5.75, -3.11, 14.21], [-1.44, 0.0, 14.21], [-4.31, -4.32, 14.21], [-4.31, -1.9, 14.21], [-2.88, 0.0, 15.42], [-5.75, -3.11, 16.11], [-2.88, 0.0, 17.32], [-4.31, -3.11, 17.32], [-4.31, -1.21, 17.32], [-4.31, -5.01, 17.32], [-5.75, -3.11, 18.53], [-2.88, 0.0, 19.22], [-5.76, -3.11, 20.4], [-1.42, -0.0, 20.4], [-4.32, -4.32, 20.48], [-4.32, -1.91, 20.44], [-2.88, -0.04, 21.58], [-5.79, -3.03, 22.37], [-2.87, -0.01, 23.35], [-4.3, -3.07, 23.44], [-4.28, -1.14, 23.67], [-4.37, -5.02, 23.47], [-5.56, -3.13, 24.85], [-2.88, -6.22, 6.73], [-2.88, -3.11, 8.11], [-4.32, -0.0, 7.8], [-7.19, -4.26, 7.83], [-1.44, -1.96, 7.82], [-5.75, -0.01, 9.17], [-2.88, -3.11, 9.91], [-5.75, -0.0, 11.04], [-7.19, -3.11, 11.15], [-1.44, -1.22, 11.1], [-7.19, -5.0, 11.09], [-2.88, -3.11, 12.31], [0.0, 0.0, 13.0], [-2.88, -3.11, 14.21], [-4.31, 0.0, 14.21], [-7.19, -4.32, 14.21], [-1.44, -1.9, 14.21], [0.0, 0.0, 15.42], [-2.88, -3.11, 16.11], [0.0, 0.0, 17.32], [-1.44, -3.11, 17.32], [-1.44, -1.21, 17.32], [-7.19, -5.01, 17.32], [-2.88, -3.11, 18.53], [0.0, 0.0, 19.22], [-2.87, -3.11, 20.41], [-4.33, -0.01, 20.39], [-7.18, -4.33, 20.45], [-1.43, -1.89, 20.42], [-5.74, -0.01, 21.69], [-2.83, -3.07, 22.32], [-2.87, -6.15, 23.67], [-7.17, -3.1, 23.69], [-1.47, -1.2, 23.72], [-7.1, -4.99, 23.65], [-2.98, -3.2, 24.72], [-1.53, -1.54, 48.49], [-5.6, -2.82, 49.27], [-7.02, -4.09, 47.93], [-3.2, -0.22, 47.72], [-4.59, -2.18, 47.24], [-3.15, -4.04, 46.53], [-4.5, -5.97, 45.96], [-5.94, -1.57, 45.31], [-1.6, -3.46, 44.77], [-5.9, -5.3, 44.12], [-4.47, -0.94, 43.49], [-3.06, -2.83, 42.9], [-4.48, -4.69, 42.28], [-0.21, -0.34, 41.68], [-1.6, -2.22, 41.08], [-5.93, -4.08, 40.46], [-7.34, -5.97, 39.86], [-3.03, -1.61, 39.24], [-4.47, -3.48, 38.62], [-3.06, -5.37, 38.02], [-1.61, -1.0, 37.4], [-5.96, -2.88, 36.8], [-7.35, -4.76, 36.2], [-3.06, -0.39, 35.58], [-4.46, -2.29, 34.98], [-3.03, -4.15, 34.36], [-4.47, -6.02, 33.74], [-5.93, -1.69, 33.14], [-7.36, -3.54, 32.52], [-5.96, -5.42, 31.92], [-4.48, -1.08, 31.32], [-3.06, -2.94, 30.72], [-4.57, -4.75, 30.01], [-0.19, -0.4, 29.57], [-1.52, -2.34, 28.9], [-5.89, -4.14, 28.11], [-7.31, -6.06, 27.74], [-3.13, -1.7, 27.24], [-4.27, -3.51, 26.18], [-3.32, -5.85, 26.14]], "relaxed_positions_A": [[-5.75, -6.22, 6.73], [-5.75, -3.11, 8.11], [-1.44, -0.0, 7.8], [-4.31, -4.26, 7.83], [-4.31, -1.96, 7.82], [-2.87, -0.01, 9.17], [-5.75, -3.11, 9.91], [-2.88, -0.0, 11.04], [-4.31, -3.11, 11.15], [-4.31, -1.22, 11.1], [-4.31, -5.0, 11.09], [-5.75, -3.11, 12.31], [-2.88, 0.0, 13.0], [-5.75, -3.11, 14.21], [-1.44, 0.0, 14.21], [-4.31, -4.32, 14.21], [-4.31, -1.9, 14.21], [-2.88, 0.0, 15.42], [-5.75, -3.11, 16.11], [-2.88, 0.0, 17.32], [-4.31, -3.11, 17.32], [-4.31, -1.21, 17.32], [-4.31, -5.01, 17.32], [-5.75, -3.11, 18.53], [-2.88, 0.0, 19.22], [-5.76, -3.11, 20.43], [-1.41, -0.0, 20.42], [-4.32, -4.32, 20.46], [-4.32, -1.91, 20.43], [-2.88, -0.04, 21.59], [-5.79, -3.05, 22.36], [-2.87, -0.02, 23.37], [-4.3, -3.08, 23.44], [-4.29, -1.15, 23.65], [-4.37, -5.03, 23.46], [-5.57, -3.13, 24.84], [-2.88, -6.22, 6.73], [-2.88, -3.11, 8.11], [-4.32, -0.0, 7.8], [-7.19, -4.26, 7.83], [-1.44, -1.96, 7.82], [-5.75, -0.01, 9.17], [-2.88, -3.11, 9.91], [-5.75, -0.0, 11.04], [-7.19, -3.11, 11.15], [-1.44, -1.22, 11.1], [-7.19, -5.0, 11.09], [-2.88, -3.11, 12.31], [0.0, 0.0, 13.0], [-2.88, -3.11, 14.21], [-4.31, 0.0, 14.21], [-7.19, -4.32, 14.21], [-1.44, -1.9, 14.21], [0.0, 0.0, 15.42], [-2.88, -3.11, 16.11], [0.0, 0.0, 17.32], [-1.44, -3.11, 17.32], [-1.44, -1.21, 17.32], [-7.19, -5.01, 17.32], [-2.88, -3.11, 18.53], [0.0, 0.0, 19.22], [-2.87, -3.11, 20.43], [-4.34, -0.01, 20.41], [-7.18, -4.33, 20.44], [-1.43, -1.9, 20.41], [-5.74, -0.01, 21.68], [-2.83, -3.08, 22.32], [-2.87, -6.16, 23.73], [-7.17, -3.11, 23.72], [-1.47, -1.21, 23.71], [-7.1, -5.0, 23.65], [-2.98, -3.21, 24.72], [-1.53, -1.51, 48.5], [-5.6, -2.79, 49.28], [-7.02, -4.06, 47.95], [-3.2, -0.19, 47.73], [-4.59, -2.15, 47.26], [-3.15, -4.01, 46.54], [-4.5, -5.94, 45.97], [-5.94, -1.54, 45.32], [-1.6, -3.43, 44.78], [-5.9, -5.27, 44.13], [-4.47, -0.91, 43.51], [-3.06, -2.8, 42.91], [-4.48, -4.66, 42.29], [-0.21, -0.31, 41.69], [-1.6, -2.19, 41.09], [-5.93, -4.05, 40.47], [-7.34, -5.94, 39.87], [-3.03, -1.58, 39.25], [-4.47, -3.45, 38.63], [-3.06, -5.34, 38.03], [-1.61, -0.97, 37.41], [-5.96, -2.85, 36.81], [-7.35, -4.73, 36.21], [-3.06, -0.36, 35.59], [-4.46, -2.26, 34.99], [-3.03, -4.12, 34.37], [-4.47, -5.98, 33.75], [-5.93, -1.66, 33.15], [-7.36, -3.51, 32.53], [-5.96, -5.39, 31.93], [-4.48, -1.05, 31.33], [-3.06, -2.91, 30.71], [-4.57, -4.72, 30.05], [-0.2, -0.37, 29.57], [-1.54, -2.3, 28.91], [-5.89, -4.12, 28.11], [-7.3, -6.05, 27.77], [-3.12, -1.67, 27.18], [-4.32, -3.5, 26.21], [-3.34, -5.86, 26.15]], "largest_force_eV_per_A": 0.053}, "notes_on_the_results": {"warnings": ["The slab of GeO₂ carries a field, by which its levels are put 0.14 eV lower at the interface than in its middle. The values are less sure for that.", "In r²SCAN's narrower gaps the two crystals' bands overlap, so charge that passes between them may make the offsets too small."]}, "run_times": ["structure search with the learned potential PET-MAD and D3 (112 atoms): 391 s on 16 vCPUs (AMD EPYC).", "r²SCAN+rVV10 potentials and edges of a bulk crystal in our DFT code, 2 runs (6 to 8 atoms): 4 to 7 s each on 16 vCPUs (AMD EPYC).", "HSE06 band edges of a bulk crystal in our DFT code, 2 runs (6 to 8 atoms): 5 to 10 s each on 16 vCPUs (AMD EPYC).", "r²SCAN+rVV10 relaxation of a slab in our DFT code, 5 runs (40 to 112 atoms): 86 to 975 s each on 16 vCPUs (AMD EPYC).", "r²SCAN+rVV10 single point of a slab in our DFT code, 5 runs (40 to 112 atoms): 32 to 235 s each on 16 vCPUs (AMD EPYC)."]}